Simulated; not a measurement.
{"material": "P4₂/mnm MgF₂(110) on F-43m InP(110)", "family": "junctions of semiconductors and insulators", "design": {"substrate": "InP", "film": "MgF2", "fit": 1}, "method": "One abrupt interface between two stoichiometric slabs in vacuum, at 0 K, with the film strained to the substrate. Indices are on the axes of each space group's standard setting. Each crystal was relaxed beforehand in r²SCAN+rVV10 in VASP. The learned potential PET-MAD ranked its faces and endings, and with D3 chose the arrangement, and but for magnetic metals and some other magnets set the film's thinning and inner displacements and each slab's far face, which DFT holds as they are. r²SCAN+rVV10 in our DFT code (PAW, 480 eV, dipole correction) relaxed up to 6 Å on each side of the interface, and the same atoms of each slab alone, for up to three pairs of endings. The values are those of the pair with the highest work of separation less the cost of its two cuts, which is the potential's less what the bare slabs gain in DFT. Band edges are those of the unstrained bulk crystals in HSE06, plus any spin–orbit shift from r²SCAN in VASP, lined up by the atoms' potentials in each slab's middle, and followed to the interface along any field there.", "check_against_measurements": {"summary": "The valence offsets were compared with published measurements on 103 pairs, whatever face was measured, and the conduction offsets on 40, many of them derived from measured gaps. They were 0.91 and 0.93 eV off (root mean square). Half of the valence offsets were within 0.38 eV, but 19 missed by over 1 eV, and the worst by 3.9 eV. Sorted afterwards, those with a face that is said to be made neutral by a partly filled plane, or with a warning of a field, did no better than predicting no change, and those with a gap of over 6 eV were about 1.2 eV off. The work and the dipole are unchecked. About a fifth of the library was added after this comparison: most of its magnets, ordered alloys and semimetals, every crystal of over 24 atoms, and those with Pr, Nd or a noble gas.", "properties": {"valence offset": {"bar": "missed, with a mean error in a change of 0.92 eV, against a bar of 0.35 and 1.76 for predicting no change", "least_change_taken_as_resolved": "0.95 eV"}, "conduction offset": {"bar": "missed, with a mean error in a change of 0.70 eV, against a bar of 0.35 and 1.42 for predicting no change", "least_change_taken_as_resolved": "0.95 eV"}}}, "known_limit": "Our DFT code often warns that a k-mesh, which is shifted off Γ, lacks the crystal's symmetry. For 107 bulk crystals with that warning, the HSE06 gaps were within 0.1 eV of VASP's. Its effect on the slabs is untested.", "warnings": ["Nothing tests how far the two crystals would react in time, or whether this interface could be grown. Other faces, endings or oxygen contents can give very different values."], "substrate": {"formula": "InP", "space_group": "F-43m", "lattice_lengths_A": [5.886, 5.886, 5.886], "face": "(110)", "cells_in_the_ending": 1, "outer_planes_before_relaxing": "InP, InP at 2.1 Å", "on_the_relaxed_bare_face": "each element's outermost atom lies at a depth of 0.0 Å for P and 0.7 Å for In", "hse06_gap_eV": 1.38, "r2scan_rvv10_gap_without_spin_orbit_coupling_eV": 1.06, "spin_orbit_coupling_included": true, "bare_ionisation_energy_eV": 5.62, "bare_electron_affinity_eV": 4.24}, "film": {"formula": "MgF2", "space_group": "P4_2/mnm", "lattice_lengths_A": [4.586, 4.586, 3.027], "face": "(110)", "cells_in_the_ending": 1, "outer_planes_before_relaxing": "F, Mg₂F₂ at 1.3 Å, F at 2.6 Å", "on_the_relaxed_bare_face": "each element's outermost atom lies at a depth of 0.0 Å for F and 1.2 Å for Mg", "note": "The lattice lengths are the unstrained crystal's, and the bare levels the strained film's.", "hse06_gap_eV": 9.63, "r2scan_rvv10_gap_without_spin_orbit_coupling_eV": 8.14, "spin_orbit_coupling_included": false, "bare_ionisation_energy_eV": 11.63, "bare_electron_affinity_eV": 1.99}, "fit": "4 cells of MgF₂(110) on 3 of InP(110), with [001] along [001], in 73.5 Å² and 210 atoms; the film is strained by −2.8% and −3.8% in the plane and +1.2% along its normal", "values": {"valence_offset_eV": -6.01, "conduction_offset_eV": 2.24, "work_of_separation_J_per_m2": 0.31, "shortest_distance_across_A": 2.37, "interface_dipole_eV": -0.0, "alignment": "straddling (type I), with the lower conduction edge in InP and the higher valence edge in InP"}, "standard_errors": {}, "definitions": {"valence_offset_eV": "The film's valence edge less the substrate's.", "conduction_offset_eV": "The film's conduction edge less the substrate's.", "work_of_separation_J_per_m2": "The energy to part the interface into two relaxed slabs, with the film still strained.", "shortest_distance_across_A": "The shortest distance between an atom of the substrate and one of the film.", "interface_dipole_eV": "How far joining raises the film's levels against the substrate's, from where a common vacuum level puts them."}, "search": ["the learned potential PET-MAD, with D3's dispersion, relaxed 32 placings, and has a work of separation of 0.35 J/m² for this one", "InP ends, before relaxing and in one cell of its face, in InP, InP at 2.1 Å", "MgF₂ ends, before relaxing and in one cell of its face, in F, Mg₂F₂ at 1.3 Å, F at 2.6 Å"], "other_endings": [], "bonding": "shortest distance across 2.37 Å (F–In, the film's atom first); contacts within 1.17 times their covalent radii and 0.7 Å of both atoms' shortest: none", "structure": {"cell_A": [[0.0, 5.886, 0.0], [-12.486, 0.0, 0.0], [0.0, 0.0, 56.0]], "symbols": "In P In P In P In P In P In P In P In P In P In P In P In P In P In P In P In P In P In P In P In P In P In P In P In P In P In P In P In P In P In P In P In P In P F Mg Mg F F F F Mg Mg F F F F Mg Mg F F F F Mg Mg F F F F Mg Mg F F F F Mg Mg F F F F Mg Mg F F F F Mg Mg F F F F Mg Mg F F F F Mg Mg F F F F Mg Mg F F F F Mg Mg F F F F Mg Mg F F F F Mg Mg F F F F Mg Mg F F F F Mg Mg F F F F Mg Mg F F F F Mg Mg F F F F Mg Mg F F F F Mg Mg F F F F Mg Mg F F F F Mg Mg F F F F Mg Mg F F F F Mg Mg F F F", "substrate_atoms": 66, "positions_from_the_learned_potential_A": [[-8.33, 5.47, 7.57], [-6.24, 4.23, 6.91], [-6.24, 2.93, 9.13], [-8.32, 1.47, 9.23], [-8.32, 5.87, 11.32], [-6.24, 4.38, 11.26], [-6.24, 2.94, 13.37], [-8.32, 1.47, 13.37], [-8.32, 0.0, 15.45], [-6.24, 4.41, 15.45], [-6.24, 2.94, 17.53], [-8.32, 1.47, 17.53], [-8.32, 0.0, 19.61], [-6.24, 4.41, 19.61], [-6.24, 2.94, 21.69], [-8.32, 1.47, 21.69], [-8.27, 0.02, 23.82], [-6.25, 4.34, 23.87], [-6.25, 2.95, 26.11], [-8.31, 1.43, 25.98], [-8.46, 5.52, 27.84], [-6.24, 4.33, 28.32], [-4.16, 5.47, 7.57], [-2.08, 4.23, 6.91], [-2.08, 2.93, 9.13], [-4.16, 1.47, 9.23], [-4.16, 5.87, 11.32], [-2.08, 4.38, 11.26], [-2.08, 2.94, 13.37], [-4.16, 1.47, 13.37], [-4.16, 0.0, 15.45], [-2.08, 4.41, 15.45], [-2.08, 2.94, 17.53], [-4.16, 1.47, 17.53], [-4.16, 0.0, 19.61], [-2.08, 4.41, 19.61], [-2.08, 2.94, 21.69], [-4.16, 1.47, 21.69], [-4.22, 0.02, 23.81], [-2.14, 4.42, 23.73], [-2.15, 2.93, 25.81], [-4.2, 1.43, 25.96], [-4.04, 5.53, 27.81], [-1.9, 4.24, 27.94], [-0.0, 5.47, 7.57], [-10.41, 4.23, 6.91], [-10.4, 2.93, 9.13], [-12.48, 1.47, 9.23], [-12.48, 5.87, 11.32], [-10.4, 4.38, 11.26], [-10.41, 2.94, 13.37], [0.0, 1.47, 13.37], [0.0, 0.0, 15.45], [-10.41, 4.41, 15.45], [-10.41, 2.94, 17.53], [0.0, 1.47, 17.53], [0.0, 0.0, 19.61], [-10.41, 4.41, 19.61], [-10.41, 2.94, 21.69], [0.0, 1.47, 21.69], [-12.49, 5.8, 23.66], [-10.36, 4.41, 23.74], [-10.36, 2.93, 25.83], [-0.01, 1.59, 25.57], [-0.02, 5.57, 27.11], [-10.62, 4.25, 27.94], [-6.2, 0.54, 49.09], [-3.1, 0.54, 47.6], [-6.22, 2.01, 47.91], [-4.29, 2.01, 47.83], [-1.9, 2.01, 47.86], [-6.22, 0.54, 46.48], [-3.09, 0.54, 45.7], [-6.22, 0.54, 44.49], [-3.09, 2.01, 44.38], [-1.21, 2.01, 44.44], [-4.98, 2.01, 44.45], [-3.09, 0.54, 43.11], [-6.22, 0.54, 42.45], [-3.1, 0.54, 41.14], [-6.22, 2.01, 41.14], [-4.33, 2.01, 41.14], [-1.86, 2.01, 41.14], [-6.22, 0.54, 39.83], [-3.1, 0.54, 39.16], [-6.22, 0.54, 37.86], [-3.1, 2.01, 37.86], [-1.21, 2.01, 37.86], [-4.98, 2.01, 37.86], [-3.09, 0.54, 36.55], [-6.22, 0.54, 35.88], [-3.09, 0.54, 34.56], [-6.23, 2.03, 34.61], [-4.33, 2.01, 34.5], [-1.85, 2.01, 34.59], [-6.28, 0.55, 33.38], [-2.92, 0.56, 32.52], [-6.21, 0.55, 31.53], [-3.1, 2.01, 31.17], [-1.17, 2.0, 30.93], [-4.99, 1.98, 31.4], [-3.35, 0.51, 29.89], [-12.45, 0.54, 49.09], [-9.34, 0.54, 47.6], [-12.46, 2.01, 47.91], [-10.53, 2.01, 47.83], [-8.14, 2.01, 47.86], [-12.47, 0.54, 46.48], [-9.33, 0.54, 45.7], [-12.46, 0.54, 44.49], [-9.34, 2.01, 44.38], [-7.46, 2.01, 44.44], [-11.22, 2.01, 44.45], [-9.34, 0.54, 43.11], [-12.46, 0.54, 42.45], [-9.34, 0.54, 41.14], [-12.46, 2.01, 41.14], [-10.58, 2.01, 41.14], [-8.1, 2.01, 41.14], [-12.46, 0.54, 39.83], [-9.34, 0.54, 39.16], [-12.46, 0.54, 37.86], [-9.34, 2.01, 37.86], [-7.45, 2.01, 37.86], [-11.22, 2.01, 37.86], [-9.34, 0.54, 36.55], [-12.46, 0.54, 35.88], [-9.34, 0.54, 34.56], [-12.47, 2.02, 34.61], [-10.59, 2.0, 34.55], [-8.12, 2.02, 34.58], [-0.0, 0.55, 33.28], [-9.38, 0.56, 32.53], [-12.46, 0.56, 31.4], [-9.28, 2.01, 31.17], [-7.37, 1.98, 31.16], [-11.23, 2.0, 31.05], [-9.14, 0.5, 29.89], [-6.2, 3.49, 49.09], [-3.1, 3.48, 47.6], [-6.22, 4.96, 47.91], [-4.29, 4.95, 47.83], [-1.9, 4.95, 47.86], [-6.22, 3.48, 46.48], [-3.09, 3.48, 45.7], [-6.22, 3.48, 44.49], [-3.09, 4.95, 44.38], [-1.21, 4.95, 44.44], [-4.98, 4.95, 44.45], [-3.09, 3.48, 43.11], [-6.22, 3.48, 42.45], [-3.1, 3.48, 41.14], [-6.22, 4.95, 41.14], [-4.33, 4.96, 41.14], [-1.86, 4.95, 41.14], [-6.22, 3.48, 39.83], [-3.1, 3.48, 39.16], [-6.22, 3.48, 37.86], [-3.1, 4.95, 37.86], [-1.21, 4.96, 37.86], [-4.98, 4.95, 37.86], [-3.09, 3.48, 36.55], [-6.22, 3.48, 35.88], [-3.09, 3.48, 34.56], [-6.23, 4.93, 34.6], [-4.33, 4.95, 34.49], [-1.85, 4.95, 34.57], [-6.26, 3.47, 33.25], [-2.92, 3.46, 32.57], [-6.16, 3.51, 31.18], [-3.1, 4.94, 31.24], [-1.17, 4.98, 31.03], [-4.98, 5.01, 31.48], [-3.47, 3.49, 30.07], [-12.45, 3.49, 49.09], [-9.34, 3.48, 47.6], [-12.46, 4.96, 47.91], [-10.53, 4.95, 47.83], [-8.14, 4.95, 47.86], [-12.47, 3.48, 46.48], [-9.33, 3.48, 45.7], [-12.46, 3.48, 44.49], [-9.34, 4.95, 44.38], [-7.46, 4.95, 44.44], [-11.22, 4.95, 44.45], [-9.34, 3.48, 43.11], [-12.46, 3.48, 42.45], [-9.34, 3.48, 41.14], [-12.46, 4.95, 41.14], [-10.58, 4.96, 41.14], [-8.1, 4.95, 41.14], [-12.46, 3.48, 39.83], [-9.34, 3.48, 39.16], [-12.46, 3.48, 37.86], [-9.34, 4.95, 37.86], [-7.45, 4.96, 37.86], [-11.22, 4.95, 37.86], [-9.34, 3.48, 36.55], [-12.46, 3.48, 35.88], [-9.35, 3.48, 34.57], [-12.47, 4.95, 34.6], [-10.59, 4.96, 34.52], [-8.12, 4.95, 34.55], [-12.47, 3.47, 33.2], [-9.4, 3.45, 32.58], [-12.44, 3.49, 31.24], [-9.3, 4.94, 31.26], [-7.4, 4.99, 31.33], [-11.23, 4.99, 31.15], [-9.08, 3.5, 30.05]], "relaxed_positions_A": [[-8.33, 5.47, 7.57], [-6.24, 4.23, 6.91], [-6.24, 2.93, 9.13], [-8.32, 1.47, 9.23], [-8.32, 5.87, 11.32], [-6.24, 4.38, 11.26], [-6.24, 2.94, 13.37], [-8.32, 1.47, 13.37], [-8.32, 0.0, 15.45], [-6.24, 4.41, 15.45], [-6.24, 2.94, 17.53], [-8.32, 1.47, 17.53], [-8.32, 0.0, 19.61], [-6.24, 4.41, 19.61], [-6.24, 2.94, 21.69], [-8.32, 1.47, 21.69], [-8.28, 0.03, 23.81], [-6.26, 4.35, 23.88], [-6.26, 2.97, 26.12], [-8.32, 1.44, 25.98], [-8.48, 5.51, 27.81], [-6.25, 4.34, 28.35], [-4.16, 5.47, 7.57], [-2.08, 4.23, 6.91], [-2.08, 2.93, 9.13], [-4.16, 1.47, 9.23], [-4.16, 5.87, 11.32], [-2.08, 4.38, 11.26], [-2.08, 2.94, 13.37], [-4.16, 1.47, 13.37], [-4.16, 0.0, 15.45], [-2.08, 4.41, 15.45], [-2.08, 2.94, 17.53], [-4.16, 1.47, 17.53], [-4.16, 0.0, 19.61], [-2.08, 4.41, 19.61], [-2.08, 2.94, 21.69], [-4.16, 1.47, 21.69], [-4.23, 0.02, 23.8], [-2.14, 4.43, 23.74], [-2.14, 2.94, 25.81], [-4.2, 1.45, 25.96], [-4.04, 5.53, 27.77], [-1.91, 4.22, 27.96], [-0.0, 5.47, 7.57], [-10.41, 4.23, 6.91], [-10.4, 2.93, 9.13], [-12.48, 1.47, 9.23], [-12.48, 5.87, 11.32], [-10.4, 4.38, 11.26], [-10.41, 2.94, 13.37], [0.0, 1.47, 13.37], [0.0, 0.0, 15.45], [-10.41, 4.41, 15.45], [-10.41, 2.94, 17.53], [0.0, 1.47, 17.53], [0.0, 0.0, 19.61], [-10.41, 4.41, 19.61], [-10.41, 2.94, 21.69], [0.0, 1.47, 21.69], [-12.49, 5.8, 23.66], [-10.35, 4.42, 23.75], [-10.38, 2.94, 25.83], [-0.02, 1.58, 25.58], [-0.03, 5.59, 27.15], [-10.64, 4.24, 27.97], [-6.19, 0.53, 49.11], [-3.08, 0.53, 47.62], [-6.21, 2.0, 47.93], [-4.28, 2.0, 47.85], [-1.89, 2.0, 47.88], [-6.21, 0.53, 46.49], [-3.08, 0.53, 45.72], [-6.21, 0.53, 44.51], [-3.08, 2.0, 44.4], [-1.2, 2.0, 44.46], [-4.96, 2.0, 44.46], [-3.08, 0.53, 43.13], [-6.21, 0.53, 42.46], [-3.08, 0.53, 41.16], [-6.21, 2.0, 41.16], [-4.32, 2.0, 41.16], [-1.85, 2.0, 41.16], [-6.21, 0.53, 39.85], [-3.09, 0.53, 39.18], [-6.21, 0.53, 37.88], [-3.08, 2.0, 37.88], [-1.2, 2.0, 37.88], [-4.97, 2.0, 37.87], [-3.08, 0.53, 36.57], [-6.21, 0.53, 35.9], [-3.08, 0.53, 34.55], [-6.21, 2.02, 34.61], [-4.32, 1.99, 34.54], [-1.84, 2.0, 34.62], [-6.28, 0.54, 33.39], [-2.91, 0.53, 32.55], [-6.19, 0.52, 31.52], [-3.1, 1.99, 31.18], [-1.16, 1.99, 30.97], [-4.98, 1.95, 31.45], [-3.33, 0.5, 29.92], [-12.44, 0.53, 49.11], [-9.33, 0.53, 47.62], [-12.45, 2.0, 47.93], [-10.52, 2.0, 47.85], [-8.13, 2.0, 47.88], [-12.46, 0.53, 46.49], [-9.32, 0.53, 45.72], [-12.45, 0.53, 44.51], [-9.33, 2.0, 44.4], [-7.45, 2.0, 44.46], [-11.21, 2.0, 44.46], [-9.33, 0.53, 43.13], [-12.45, 0.53, 42.46], [-9.33, 0.53, 41.16], [-12.45, 2.0, 41.16], [-10.56, 2.0, 41.16], [-8.09, 2.0, 41.16], [-12.45, 0.53, 39.85], [-9.33, 0.53, 39.18], [-12.45, 0.53, 37.88], [-9.33, 2.0, 37.88], [-7.44, 2.0, 37.88], [-11.21, 2.0, 37.87], [-9.33, 0.53, 36.57], [-12.45, 0.53, 35.9], [-9.32, 0.53, 34.56], [-12.45, 2.01, 34.61], [-10.58, 1.99, 34.58], [-8.11, 2.0, 34.61], [0.01, 0.54, 33.28], [-9.36, 0.54, 32.56], [-12.45, 0.54, 31.38], [-9.27, 1.99, 31.17], [-7.35, 1.97, 31.18], [-11.21, 1.97, 31.07], [-9.14, 0.49, 29.91], [-6.19, 3.47, 49.11], [-3.08, 3.47, 47.62], [-6.21, 4.95, 47.93], [-4.28, 4.94, 47.85], [-1.89, 4.94, 47.88], [-6.21, 3.47, 46.49], [-3.08, 3.47, 45.72], [-6.21, 3.47, 44.51], [-3.08, 4.94, 44.4], [-1.2, 4.94, 44.46], [-4.96, 4.94, 44.46], [-3.08, 3.47, 43.13], [-6.21, 3.47, 42.46], [-3.08, 3.47, 41.16], [-6.21, 4.94, 41.16], [-4.32, 4.95, 41.16], [-1.85, 4.94, 41.16], [-6.21, 3.47, 39.85], [-3.09, 3.47, 39.18], [-6.21, 3.47, 37.88], [-3.08, 4.94, 37.88], [-1.2, 4.95, 37.88], [-4.97, 4.94, 37.87], [-3.08, 3.47, 36.57], [-6.21, 3.47, 35.9], [-3.08, 3.47, 34.55], [-6.22, 4.92, 34.59], [-4.32, 4.94, 34.53], [-1.84, 4.94, 34.6], [-6.24, 3.45, 33.27], [-2.9, 3.45, 32.58], [-6.14, 3.49, 31.12], [-3.09, 4.92, 31.22], [-1.16, 4.96, 31.06], [-4.96, 4.99, 31.52], [-3.5, 3.46, 30.09], [-12.44, 3.47, 49.11], [-9.33, 3.47, 47.62], [-12.45, 4.95, 47.93], [-10.52, 4.94, 47.85], [-8.13, 4.94, 47.88], [-12.46, 3.47, 46.49], [-9.32, 3.47, 45.72], [-12.45, 3.47, 44.51], [-9.33, 4.94, 44.4], [-7.45, 4.94, 44.46], [-11.21, 4.94, 44.46], [-9.33, 3.47, 43.13], [-12.45, 3.47, 42.46], [-9.33, 3.47, 41.16], [-12.45, 4.94, 41.16], [-10.56, 4.95, 41.16], [-8.09, 4.94, 41.16], [-12.45, 3.47, 39.85], [-9.33, 3.47, 39.18], [-12.45, 3.47, 37.88], [-9.33, 4.94, 37.88], [-7.44, 4.95, 37.88], [-11.21, 4.94, 37.87], [-9.33, 3.47, 36.57], [-12.45, 3.47, 35.9], [-9.34, 3.46, 34.56], [-12.45, 4.93, 34.6], [-10.58, 4.95, 34.56], [-8.11, 4.93, 34.59], [-12.46, 3.46, 33.21], [-9.4, 3.43, 32.59], [-12.42, 3.48, 31.23], [-9.28, 4.92, 31.25], [-7.39, 4.96, 31.38], [-11.21, 4.97, 31.19], [-9.05, 3.47, 30.06]], "largest_force_eV_per_A": 0.028}, "notes_on_the_results": {"warnings": ["In the slab of MgF₂, the elements' potentials have shifted from the bulk's by amounts that differ by 0.29 eV, and their mean places its edges."]}, "run_times": ["structure search with the learned potential PET-MAD and D3 (210 atoms): 416 s on 16 vCPUs (AMD EPYC).", "r²SCAN+rVV10 potentials and edges of a bulk crystal in our DFT code, 2 runs (2 to 6 atoms): 3 to 13 s each on 16 vCPUs (AMD EPYC, Intel Xeon).", "HSE06 band edges of a bulk crystal in our DFT code, 2 runs (2 to 6 atoms): 5 to 19 s each on 16 vCPUs (Intel Xeon).", "r²SCAN+rVV10 relaxation of a slab in our DFT code, 3 runs (66 to 210 atoms): 89 to 999 s each on 16 vCPUs (AMD EPYC).", "r²SCAN+rVV10 single point of a slab in our DFT code, 3 runs (66 to 210 atoms): 33 to 243 s each on 16 vCPUs (AMD EPYC)."]}